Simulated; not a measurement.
{"title": "A molecule parts over two of the surface's atoms (the etchant: HCl; the proton's relay: none; the surface: bare rutile TiO₂(110); the earlier steps: 2 × HCl on one Ti; the atoms to which its halves are drawn: Ti and O)", "sort": "a molecule parts over two of the surface's atoms", "series": [{"series": "A molecule parts over two of the surface's atoms (the etchant: HCl; the proton's relay: none; the earlier steps: 2 × HCl on one cation; the atoms to which its halves are drawn: a cation and O)", "what_changes": "the surface and its site", "here": "bare rutile TiO₂(110); Ti and O"}, {"series": "A molecule parts over two of the surface's atoms (the etchant: HCl; the proton's relay: none; the surface: bare rutile TiO₂(110); the atoms to which its halves are drawn: Ti and O; the earlier steps' gas: HCl)", "what_changes": "the number of earlier steps on that atom", "here": "2"}, {"series": "A molecule parts over two of the surface's atoms (the etchant: HX; the proton's relay: none; the surface: bare rutile TiO₂(110); the earlier steps: 2 × HX on one Ti; the atoms to which its halves are drawn: Ti and O)", "what_changes": "the halogen X", "here": "Cl"}], "method": "The structures were to be converged with r²SCAN+rVV10 on a slab, in the DFT code, after any search for them with a learned potential.", "no_result": "The step wasn't searched, since the product of the earlier step *TiCl + *O + HCl(g) → *TiCl–Cl + *O–H rearranged as it relaxed. ", "run_times": ["search for the lowest product with the learned potential PET-MAD and D3(BJ), 3 runs (128 to 130 atoms): 456 to 986 s each on 16 vCPUs (AMD EPYC).", "r²SCAN+rVV10 relaxation, with the learned potential PET-MAD choosing the steps, 5 runs (126 to 130 atoms): 66 to 183 s each on 16 vCPUs (AMD EPYC).", "r²SCAN+rVV10 single point, with a search for lower electronic states, 5 runs (126 to 130 atoms): 152 to 177 s each on 16 vCPUs (AMD EPYC).", "r²SCAN+rVV10 relaxation of a molecule in the DFT code, with the learned potential PET-MAD choosing the steps (2 atoms): 11 s on 8 vCPUs (AMD EPYC).", "r²SCAN+rVV10 single point of a molecule in the DFT code, with a search for lower electronic states (2 atoms): 15 s on 8 vCPUs (AMD EPYC)."]}